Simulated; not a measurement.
{"formula": "Ca2Mn12As7", "space_group": "P-6", "property": "magnetic ground state among collinear orders", "method": {"name": "r²SCAN", "program": "dft", "known_error": "On metals of V to Ni other than oxides and halides in our tests, it told rightly whether a magnet has a net moment or is an antiferromagnet in 82 of 96, made strong magnets' net moments 14% too large on average, and gave moments to 13 of 22 that have no magnetic order. Its competing phases and elements may have used any of our builds. Put on one zero, their energies agreed within 0.13 meV per atom in nine of ten, but about one magnetic run in fifty ended in another state."}, "notes": ["The moments are spins alone, and a site's is that within a sphere whose radius is about 0.4 of its atom's shortest bond.", "A label such as Mn1 counts that element's sites, in the structure's order.", "Plain r²SCAN's moments in the antiferromagnetic metals that we tested were about right where the measured ones are large, but 1 to 2 μB too high where those are about 2 μB or less. Plain r²SCAN also gives moments, small or large, to many metals that have no magnetic order.", "r²SCAN's large moments on Mn made several metals' volumes over 5% too large in our tests."], "caution": "Some of these results are doubtful; see the notes after them.", "values": {"magnetic_order": "antiferromagnetic", "kind_of_order_is_decided_in_this_method": true, "net_moment_μB_per_formula_unit": 0.0, "site_moments_μB": {"Mn1": [3.64, -3.64, 3.61, -3.61], "Mn2": [3.56, -3.56, 3.47, -3.47], "Mn3": [3.55, -3.55, 3.48, -3.48], "Mn4": [4.02, -4.02], "As1": [0.03, -0.03]}, "list_of_orders": [{"order": "the ground state's order (spins opposed in 1/3 of the Mn2–Mn3 pairs at 2.77 Å, 1/3 of the Mn1–Mn3 pairs at 2.83 Å and 1/3 of the Mn2–Mn4 pairs at 3.00 Å)", "energy_meV_per_magnetic_atom": -171}, {"order": "spins opposed in 1/3 of the Mn2–Mn3 pairs at 2.77 Å, 1/3 of the Mn1–Mn3 pairs at 2.83 Å and 2/3 of the Mn2–Mn4 pairs at 3.00 Å", "energy_meV_per_magnetic_atom": -164}, {"order": "spins opposed in none of the Mn2–Mn3 pairs at 2.77 Å, all of the Mn1–Mn3 pairs at 2.83 Å and all of the Mn2–Mn4 pairs at 3.00 Å", "energy_meV_per_magnetic_atom": -163}, {"order": "spins opposed in all of the Mn2–Mn3 pairs at 2.77 Å, all of the Mn1–Mn3 pairs at 2.83 Å and all of the Mn2–Mn4 pairs at 3.00 Å", "energy_meV_per_magnetic_atom": -156}, {"order": "parallel spins", "energy_meV_per_magnetic_atom": 0}]}, "structure": {"cell": {"a": 10.167, "c": 3.927}, "sites": [["Ca", "1a", 0, 0, 0], ["Ca", "1d", "1/3", "2/3", 0.5], ["Mn", "3j", 0.0953, 0.3794, 0], ["Mn", "3j", 0.3867, 0.2171, 0], ["Mn", "3k", 0.051, 0.7612, 0.5], ["Mn", "3k", 0.5406, 0.1143, 0.5], ["As", "1e", "2/3", "1/3", 0], ["As", "3j", 0.0862, 0.6221, 0], ["As", "3k", 0.2476, 0.0425, 0.5]], "relaxed_in": "r²SCAN", "starting_structure": "a guess, made by putting other elements into another crystal's structure, and relaxing or resizing it with learned potentials"}, "ground_state": {"method": "r²SCAN", "program": "dft", "energy_above_hull_meV_per_atom": 72}, "notes_on_the_results": {"notes": ["By their coarse meshes of k-points, the list's energies can be several meV off.", "Spins are opposed in 1/3 of the Mn2–Mn3 pairs at 2.79 Å and in 2/3 of the Mn1–Mn2 pairs at 2.80 Å.", "This is the lowest state found from 85 collinear starts. The list's distances and energies, per Mn, are from rougher runs with fewer k-points, on the structure relaxed from parallel spins. With the two compared states relaxed and with the full k-points, this state lies 178 meV per Mn below parallel spins. The list leaves out further states, from −153 up.", "By our own fit to the orders' energies, the couplings compete. So a non-collinear order, which this search leaves out, is likely to be lower.", "In its magnetic order, a distortion shifts atoms by up to 0.05 Å, which is averaged out in the structure that is given."]}}